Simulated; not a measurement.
{"material": "Pnnm InS(100) on P4/nmm TmOI(001)", "family": "junctions of semiconductors and insulators", "design": {"substrate": "TmOI", "film": "InS", "fit": 1}, "method": "One abrupt interface between two stoichiometric slabs in vacuum, at 0 K, with the film strained to the substrate. Indices are on the axes of each space group's standard setting. Each crystal was relaxed beforehand in r²SCAN+rVV10 in VASP. The learned potential PET-MAD ranked its faces and endings, and with D3 chose the arrangement, and but for magnetic metals and some other magnets set the film's thinning and inner displacements and each slab's far face, which DFT holds as they are. r²SCAN+rVV10 in our DFT code (PAW, 480 eV, dipole correction) relaxed up to 6 Å on each side of the interface, and the same atoms of each slab alone, for up to three pairs of endings. The values are those of the pair with the highest work of separation less the cost of its two cuts, which is the potential's less what the bare slabs gain in DFT. Band edges are those of the unstrained bulk crystals in HSE06, plus any spin–orbit shift from r²SCAN in VASP, lined up by the atoms' potentials in each slab's middle, and followed to the interface along any field there.", "check_against_measurements": {"summary": "The valence offsets were compared with published measurements on 103 pairs, whatever face was measured, and the conduction offsets on 40, many of them derived from measured gaps. They were 0.91 and 0.93 eV off (root mean square). Half of the valence offsets were within 0.38 eV, but 19 missed by over 1 eV, and the worst by 3.9 eV. Sorted afterwards, those with a face that is said to be made neutral by a partly filled plane, or with a warning of a field, did no better than predicting no change, and those with a gap of over 6 eV were about 1.2 eV off. The work and the dipole are unchecked. About a fifth of the library was added after this comparison: most of its magnets, ordered alloys and semimetals, every crystal of over 24 atoms, and those with Pr, Nd or a noble gas.", "properties": {"valence offset": {"bar": "missed, with a mean error in a change of 0.92 eV, against a bar of 0.35 and 1.76 for predicting no change", "least_change_taken_as_resolved": "0.95 eV"}, "conduction offset": {"bar": "missed, with a mean error in a change of 0.70 eV, against a bar of 0.35 and 1.42 for predicting no change", "least_change_taken_as_resolved": "0.95 eV"}}}, "known_limit": "Where our DFT code holds a lanthanide's 4f shell in the core, it uses pslibrary's PAW files with an added f projector. That projector was set by agreement with VASP, so a repeat in VASP isn't wholly independent.", "warnings": ["The 4f electrons of Tm are held in the core, as for a trivalent atom, by pslibrary's PAW files with an added f projector that was set by agreement with VASP.", "Nothing tests how far the two crystals would react in time, or whether this interface could be grown. Other faces, endings or oxygen contents can give very different values."], "caution": "Some of these results are doubtful; see the notes after them.", "substrate": {"formula": "TmOI", "space_group": "P4/nmm", "lattice_lengths_A": [3.853, 3.853, 9.14], "face": "(001)", "cells_in_the_ending": 1, "outer_planes_before_relaxing": "I, Tm at 1.9 Å, O₂ at 3.0 Å", "on_the_relaxed_bare_face": "each element's outermost atom lies at a depth of 0.0 Å for I, 1.9 Å for Tm and 2.9 Å for O", "hse06_gap_eV": 4.01, "r2scan_rvv10_gap_without_spin_orbit_coupling_eV": 3.72, "spin_orbit_coupling_included": true, "bare_ionisation_energy_eV": 6.48, "bare_electron_affinity_eV": 2.47}, "film": {"formula": "InS", "space_group": "Pnnm", "lattice_lengths_A": [4.488, 10.7, 3.954], "face": "(100)", "cells_in_the_ending": 1, "outer_planes_before_relaxing": "S, In at 1.6 Å, S at 2.2 Å, In at 2.7 Å (the cut goes through a plane of S₂, and leaves it partly filled, with S)", "on_the_relaxed_bare_face": "each element's outermost atom lies at a depth of 0.0 Å for S and 1.3 Å for In", "note": "The lattice lengths are the unstrained crystal's, and the bare levels the strained film's.", "hse06_gap_eV": 1.89, "r2scan_rvv10_gap_without_spin_orbit_coupling_eV": 1.48, "spin_orbit_coupling_included": true, "bare_ionisation_energy_eV": 7.11, "bare_electron_affinity_eV": 5.22}, "fit": "3 cells of InS(100) on 9 of TmOI(001), with [01-1] along [100], in 133.6 Å² and 228 atoms; the film is strained by +4.5% and +0.7% in the plane and −5.7% along its normal", "values": {"valence_offset_eV": -0.59, "conduction_offset_eV": -2.72, "work_of_separation_J_per_m2": 0.12, "shortest_distance_across_A": 3.69, "interface_dipole_eV": 0.03, "alignment": "staggered (type II), with the lower conduction edge in InS and the higher valence edge in TmOI"}, "standard_errors": {}, "definitions": {"valence_offset_eV": "The film's valence edge less the substrate's.", "conduction_offset_eV": "The film's conduction edge less the substrate's.", "work_of_separation_J_per_m2": "The energy to part the interface into two relaxed slabs, with the film still strained.", "shortest_distance_across_A": "The shortest distance between an atom of the substrate and one of the film.", "interface_dipole_eV": "How far joining raises the film's levels against the substrate's, from where a common vacuum level puts them."}, "search": ["the learned potential PET-MAD, with D3's dispersion, relaxed 32 placings, and has a work of separation of 0.12 J/m² for this one", "TmOI ends, before relaxing and in one cell of its face, in I, Tm at 1.9 Å, O₂ at 3.0 Å", "InS ends, before relaxing and in one cell of its face, in S, In at 1.6 Å, S at 2.2 Å, In at 2.7 Å (the cut goes through a plane of S₂, and leaves it partly filled, with S)", "the potential has no spin, and was given Y in place of Tm"], "other_endings": [], "bonding": "shortest distance across 3.69 Å (S–I, the film's atom first); contacts within 1.17 times their covalent radii and 0.7 Å of both atoms' shortest: none", "structure": {"cell_A": [[-11.558, 0.0, 0.0], [-3.853, -11.558, 0.0], [0.0, 0.0, 56.0]], "symbols": "I Tm O O Tm I I Tm O O Tm I I Tm O O Tm I I Tm O O Tm I I Tm O O Tm I I Tm O O Tm I I Tm O O Tm I I Tm O O Tm I I Tm O O Tm I I Tm O O Tm I I Tm O O Tm I I Tm O O Tm I I Tm O O Tm I I Tm O O Tm I I Tm O O Tm I I Tm O O Tm I I Tm O O Tm I I Tm O O Tm I S In S In In S S In In S S In In S S In In S S In In S S In In S S In In S S In In S S In In S In S S In S In In S S In In S S In In S S In In S S In In S S In In S S In In S S In In S S In In S In S S In S In In S S In In S S In In S S In In S S In In S S In In S S In In S S In In S S In In S In S", "substrate_atoms": 108, "positions_from_the_learned_potential_A": [[-9.63, -7.71, 6.93], [-11.56, -5.78, 8.85], [-11.56, -7.71, 9.96], [-9.63, -5.78, 9.96], [-9.63, -7.71, 11.07], [-11.56, -5.78, 12.97], [-9.63, -7.71, 16.2], [-11.56, -5.77, 18.13], [-11.56, -7.7, 19.24], [-9.63, -5.78, 19.23], [-9.63, -7.7, 20.35], [-11.54, -5.76, 22.29], [-9.63, -3.85, 6.93], [-11.56, -1.93, 8.85], [-11.56, -3.85, 9.96], [-9.63, -1.93, 9.96], [-9.63, -3.85, 11.07], [-11.56, -1.93, 12.97], [-9.63, -3.85, 16.2], [-11.56, -1.92, 18.13], [-11.56, -3.85, 19.24], [-9.63, -1.92, 19.23], [-9.63, -3.85, 20.35], [-11.56, -1.92, 22.28], [-5.78, -7.71, 6.93], [-7.7, -5.78, 8.85], [-7.7, -7.71, 9.96], [-5.78, -5.78, 9.96], [-5.78, -7.71, 11.07], [-7.71, -5.78, 12.97], [-5.78, -7.71, 16.2], [-7.71, -5.78, 18.12], [-7.71, -7.71, 19.23], [-5.78, -5.78, 19.23], [-5.78, -7.7, 20.35], [-7.69, -5.78, 22.21], [-5.78, -3.85, 6.93], [-7.7, -1.93, 8.85], [-7.7, -3.85, 9.96], [-5.78, -1.93, 9.96], [-5.78, -3.85, 11.07], [-7.71, -1.93, 12.97], [-5.78, -3.85, 16.2], [-7.71, -1.92, 18.12], [-7.71, -3.85, 19.22], [-5.78, -1.92, 19.23], [-5.78, -3.85, 20.34], [-7.72, -1.9, 22.23], [-5.78, -0.0, 6.93], [-11.56, -9.63, 8.85], [-7.7, -0.0, 9.96], [-9.63, -9.63, 9.96], [-5.78, 0.0, 11.07], [-11.56, -9.63, 12.97], [-5.78, 0.0, 16.2], [-11.56, -9.62, 18.13], [-11.56, -11.55, 19.23], [-9.63, -9.63, 19.24], [-9.63, -11.55, 20.35], [-11.56, -9.61, 22.27], [-13.49, -7.71, 6.93], [-3.85, -5.78, 8.85], [-3.85, -7.71, 9.96], [-13.48, -5.78, 9.96], [-13.48, -7.71, 11.07], [-3.85, -5.78, 12.97], [-13.48, -7.71, 16.2], [-3.85, -5.78, 18.13], [-3.85, -7.71, 19.24], [-13.48, -5.78, 19.24], [-13.48, -7.7, 20.36], [-3.85, -5.79, 22.28], [-1.93, -3.85, 6.93], [-3.85, -1.93, 8.85], [-3.85, -3.85, 9.96], [-1.93, -1.93, 9.96], [-1.93, -3.85, 11.07], [-3.85, -1.93, 12.97], [-1.93, -3.85, 16.2], [-3.85, -1.93, 18.13], [-3.85, -3.85, 19.23], [-1.93, -1.93, 19.24], [-1.93, -3.85, 20.36], [-3.87, -1.94, 22.27], [-1.93, -0.0, 6.93], [-7.7, -9.63, 8.85], [-3.85, -0.0, 9.96], [-5.78, -9.63, 9.96], [-1.93, 0.0, 11.07], [-7.71, -9.63, 12.97], [-1.93, 0.0, 16.2], [-7.71, -9.63, 18.13], [-3.85, -0.0, 19.23], [-5.78, -9.63, 19.23], [-5.78, -11.56, 20.35], [-7.7, -9.65, 22.25], [-9.63, -0.0, 6.93], [-3.85, -9.63, 8.85], [-11.56, -0.0, 9.96], [-13.48, -9.63, 9.96], [-9.63, 0.0, 11.07], [-3.85, -9.63, 12.97], [-9.63, 0.0, 16.2], [-3.85, -9.63, 18.13], [-3.85, -11.56, 19.24], [-13.48, -9.63, 19.24], [-13.48, -11.55, 20.35], [-3.86, -9.63, 22.28], [-4.09, -11.54, 49.07], [-1.25, -1.78, 47.81], [-3.4, -1.03, 46.72], [-10.66, -2.65, 46.04], [-6.77, -10.61, 45.19], [-8.78, -1.13, 45.03], [-4.44, -11.42, 44.45], [-6.6, -1.93, 44.03], [-0.96, -1.89, 42.87], [-7.7, -3.7, 42.48], [-3.28, -1.06, 42.38], [-10.04, -2.87, 41.94], [-6.83, -10.57, 40.79], [-9.06, -1.07, 40.36], [-4.49, -11.4, 40.26], [-6.72, -1.9, 39.83], [-0.94, -1.9, 38.67], [-7.7, -3.7, 38.25], [-3.28, -1.06, 38.14], [-10.04, -2.87, 37.71], [-6.83, -10.57, 36.56], [-9.06, -1.07, 36.12], [-4.49, -11.4, 36.03], [-6.72, -1.9, 35.6], [-0.94, -1.9, 34.44], [-7.7, -3.7, 34.01], [-3.28, -1.06, 33.91], [-10.04, -2.87, 33.47], [-6.83, -10.57, 32.33], [-9.08, -1.05, 31.91], [-4.52, -11.41, 31.7], [-6.75, -1.88, 31.39], [-0.82, -1.94, 30.17], [-7.67, -3.71, 29.81], [-2.96, -1.18, 29.07], [-9.98, -2.91, 29.04], [-7.46, -10.4, 28.19], [-9.17, -1.04, 27.51], [-7.0, -1.79, 26.48], [-7.2, -3.88, 25.28], [-1.52, -3.84, 49.07], [-2.54, -5.64, 47.81], [-4.69, -4.88, 46.72], [-11.94, -6.5, 46.04], [-4.2, -2.91, 45.19], [-10.06, -4.99, 45.03], [-1.87, -3.72, 44.45], [-7.88, -5.78, 44.03], [-2.24, -5.74, 42.87], [-8.99, -7.55, 42.48], [-4.57, -4.92, 42.38], [-11.33, -6.72, 41.94], [-4.26, -2.87, 40.79], [-10.35, -4.92, 40.36], [-1.92, -3.7, 40.26], [-8.01, -5.75, 39.83], [-2.22, -5.75, 38.67], [-8.99, -7.55, 38.25], [-4.57, -4.92, 38.14], [-11.33, -6.72, 37.71], [-4.26, -2.87, 36.56], [-10.35, -4.92, 36.12], [-1.92, -3.7, 36.03], [-8.01, -5.75, 35.6], [-2.22, -5.75, 34.44], [-8.99, -7.55, 34.01], [-4.57, -4.92, 33.91], [-11.33, -6.72, 33.47], [-4.26, -2.87, 32.33], [-10.37, -4.9, 31.91], [-1.96, -3.7, 31.68], [-8.04, -5.73, 31.39], [-2.12, -5.8, 30.17], [-8.95, -7.57, 29.81], [-4.27, -5.04, 29.09], [-11.27, -6.77, 29.03], [-4.89, -2.69, 28.22], [-10.48, -4.88, 27.51], [-8.3, -5.66, 26.5], [-8.69, -7.66, 25.18], [-2.8, -7.69, 49.07], [-3.82, -9.49, 47.81], [-5.97, -8.74, 46.72], [-13.23, -10.35, 46.04], [-5.48, -6.76, 45.19], [-11.35, -8.84, 45.03], [-3.16, -7.57, 44.45], [-9.17, -9.64, 44.03], [-3.52, -9.59, 42.87], [-10.27, -11.4, 42.48], [-5.85, -8.77, 42.38], [-12.61, -10.57, 41.94], [-5.55, -6.72, 40.79], [-11.63, -8.77, 40.36], [-3.21, -7.55, 40.26], [-9.29, -9.6, 39.83], [-3.51, -9.6, 38.67], [-10.27, -11.4, 38.25], [-5.85, -8.77, 38.14], [-12.61, -10.57, 37.71], [-5.55, -6.72, 36.56], [-11.63, -8.77, 36.12], [-3.21, -7.55, 36.03], [-9.29, -9.6, 35.6], [-3.51, -9.6, 34.44], [-10.27, -11.4, 34.01], [-5.85, -8.77, 33.91], [-12.61, -10.57, 33.47], [-5.55, -6.72, 32.33], [-11.65, -8.76, 31.91], [-3.24, -7.56, 31.69], [-9.32, -9.58, 31.39], [-3.39, -9.66, 30.18], [-10.23, -11.41, 29.81], [-5.52, -8.91, 29.05], [-12.55, -10.62, 29.05], [-6.18, -6.56, 28.21], [-11.76, -8.76, 27.5], [-9.58, -9.51, 26.45], [-5.98, -0.01, 25.18]], "relaxed_positions_A": [[-9.63, -7.71, 6.93], [-11.56, -5.78, 8.85], [-11.56, -7.71, 9.96], [-9.63, -5.78, 9.96], [-9.63, -7.71, 11.07], [-11.56, -5.78, 12.97], [-9.63, -7.71, 16.2], [-11.56, -5.78, 18.1], [-11.56, -7.7, 19.16], [-9.63, -5.78, 19.15], [-9.63, -7.7, 20.22], [-11.54, -5.76, 22.12], [-9.63, -3.85, 6.93], [-11.56, -1.93, 8.85], [-11.56, -3.85, 9.96], [-9.63, -1.93, 9.96], [-9.63, -3.85, 11.07], [-11.56, -1.93, 12.97], [-9.63, -3.85, 16.2], [-11.56, -1.92, 18.1], [-11.56, -3.85, 19.16], [-9.63, -1.92, 19.15], [-9.63, -3.85, 20.21], [-11.57, -1.92, 22.12], [-5.78, -7.71, 6.93], [-7.7, -5.78, 8.85], [-7.7, -7.71, 9.96], [-5.78, -5.78, 9.96], [-5.78, -7.71, 11.07], [-7.71, -5.78, 12.97], [-5.78, -7.71, 16.2], [-7.71, -5.78, 18.1], [-7.71, -7.71, 19.15], [-5.78, -5.78, 19.15], [-5.78, -7.71, 20.21], [-7.69, -5.78, 22.07], [-5.78, -3.85, 6.93], [-7.7, -1.93, 8.85], [-7.7, -3.85, 9.96], [-5.78, -1.93, 9.96], [-5.78, -3.85, 11.07], [-7.71, -1.93, 12.97], [-5.78, -3.85, 16.2], [-7.71, -1.92, 18.1], [-7.71, -3.85, 19.15], [-5.78, -1.92, 19.16], [-5.78, -3.85, 20.21], [-7.72, -1.9, 22.08], [-5.78, -0.0, 6.93], [-11.56, -9.63, 8.85], [-7.7, -0.0, 9.96], [-9.63, -9.63, 9.96], [-5.78, 0.0, 11.07], [-11.56, -9.63, 12.97], [-5.78, 0.0, 16.2], [-11.56, -9.63, 18.1], [-11.56, -11.55, 19.15], [-9.63, -9.63, 19.16], [-9.63, -11.56, 20.22], [-11.56, -9.6, 22.11], [-13.49, -7.71, 6.93], [-3.85, -5.78, 8.85], [-3.85, -7.71, 9.96], [-13.48, -5.78, 9.96], [-13.48, -7.71, 11.07], [-3.85, -5.78, 12.97], [-13.48, -7.71, 16.2], [-3.85, -5.78, 18.1], [-3.85, -7.7, 19.16], [-13.48, -5.78, 19.16], [-13.48, -7.7, 20.22], [-3.85, -5.79, 22.12], [-1.93, -3.85, 6.93], [-3.85, -1.93, 8.85], [-3.85, -3.85, 9.96], [-1.93, -1.93, 9.96], [-1.93, -3.85, 11.07], [-3.85, -1.93, 12.97], [-1.93, -3.85, 16.2], [-3.85, -1.93, 18.1], [-3.85, -3.85, 19.16], [-1.93, -1.93, 19.16], [-1.93, -3.85, 20.22], [-3.87, -1.94, 22.12], [-1.93, -0.0, 6.93], [-7.7, -9.63, 8.85], [-3.85, -0.0, 9.96], [-5.78, -9.63, 9.96], [-1.93, 0.0, 11.07], [-7.71, -9.63, 12.97], [-1.93, 0.0, 16.2], [-7.71, -9.63, 18.1], [-3.85, -0.0, 19.16], [-5.78, -9.63, 19.16], [-5.78, -11.56, 20.22], [-7.7, -9.66, 22.1], [-9.63, -0.0, 6.93], [-3.85, -9.63, 8.85], [-11.56, -0.0, 9.96], [-13.48, -9.63, 9.96], [-9.63, 0.0, 11.07], [-3.85, -9.63, 12.97], [-9.63, 0.0, 16.2], [-3.85, -9.63, 18.1], [-3.85, -11.56, 19.16], [-13.48, -9.63, 19.16], [-13.48, -11.56, 20.21], [-3.86, -9.63, 22.12], [-4.07, -11.55, 49.06], [-1.24, -1.79, 47.8], [-3.39, -1.04, 46.71], [-10.64, -2.66, 46.03], [-6.75, -10.62, 45.18], [-8.77, -1.14, 45.02], [-4.43, -11.43, 44.44], [-6.59, -1.94, 44.02], [-0.94, -1.89, 42.86], [-7.69, -3.7, 42.47], [-3.27, -1.07, 42.37], [-10.03, -2.88, 41.93], [-6.82, -10.58, 40.79], [-9.05, -1.07, 40.35], [-4.48, -11.41, 40.25], [-6.71, -1.9, 39.82], [-0.93, -1.9, 38.67], [-7.69, -3.7, 38.24], [-3.27, -1.07, 38.14], [-10.03, -2.88, 37.7], [-6.82, -10.58, 36.55], [-9.05, -1.07, 36.11], [-4.48, -11.41, 36.02], [-6.71, -1.9, 35.59], [-0.93, -1.9, 34.43], [-7.69, -3.7, 34.0], [-3.27, -1.07, 33.9], [-10.03, -2.88, 33.47], [-6.82, -10.58, 32.32], [-9.05, -1.07, 31.91], [-4.51, -11.42, 31.72], [-6.73, -1.88, 31.36], [-0.82, -1.95, 30.17], [-7.67, -3.71, 29.8], [-3.0, -1.18, 29.15], [-9.97, -2.9, 29.01], [-7.46, -10.42, 28.18], [-9.16, -1.03, 27.5], [-6.99, -1.8, 26.42], [-7.28, -3.86, 25.19], [-1.51, -3.84, 49.06], [-2.52, -5.64, 47.8], [-4.68, -4.89, 46.71], [-11.93, -6.51, 46.03], [-4.19, -2.91, 45.18], [-10.05, -4.99, 45.02], [-1.86, -3.72, 44.44], [-7.87, -5.79, 44.02], [-2.23, -5.75, 42.86], [-8.97, -7.56, 42.47], [-4.55, -4.92, 42.37], [-11.31, -6.73, 41.93], [-4.25, -2.87, 40.79], [-10.34, -4.93, 40.35], [-1.91, -3.7, 40.25], [-7.99, -5.76, 39.82], [-2.21, -5.75, 38.67], [-8.97, -7.56, 38.24], [-4.55, -4.92, 38.14], [-11.31, -6.73, 37.7], [-4.25, -2.87, 36.55], [-10.34, -4.93, 36.11], [-1.91, -3.7, 36.02], [-7.99, -5.76, 35.59], [-2.21, -5.75, 34.43], [-8.97, -7.56, 34.0], [-4.55, -4.92, 33.9], [-11.31, -6.73, 33.47], [-4.25, -2.87, 32.32], [-10.34, -4.92, 31.91], [-1.94, -3.71, 31.7], [-8.01, -5.74, 31.36], [-2.11, -5.81, 30.17], [-8.96, -7.56, 29.8], [-4.3, -5.04, 29.15], [-11.26, -6.76, 29.0], [-4.89, -2.71, 28.2], [-10.46, -4.88, 27.51], [-8.29, -5.67, 26.44], [-8.72, -7.65, 25.12], [-2.79, -7.7, 49.06], [-3.81, -9.49, 47.8], [-5.96, -8.74, 46.71], [-13.21, -10.36, 46.03], [-5.47, -6.76, 45.18], [-11.34, -8.84, 45.02], [-3.15, -7.58, 44.44], [-9.16, -9.64, 44.02], [-3.51, -9.6, 42.86], [-10.26, -11.41, 42.47], [-5.84, -8.78, 42.37], [-12.6, -10.58, 41.93], [-5.53, -6.73, 40.79], [-11.62, -8.78, 40.35], [-3.19, -7.56, 40.25], [-9.28, -9.61, 39.82], [-3.5, -9.61, 38.67], [-10.26, -11.41, 38.24], [-5.84, -8.78, 38.14], [-12.6, -10.58, 37.7], [-5.53, -6.73, 36.55], [-11.62, -8.78, 36.11], [-3.19, -7.56, 36.02], [-9.28, -9.61, 35.59], [-3.5, -9.61, 34.43], [-10.26, -11.41, 34.0], [-5.84, -8.78, 33.9], [-12.6, -10.58, 33.47], [-5.53, -6.73, 32.32], [-11.62, -8.77, 31.91], [-3.23, -7.57, 31.71], [-9.3, -9.59, 31.36], [-3.39, -9.66, 30.18], [-10.24, -11.41, 29.8], [-5.57, -8.91, 29.14], [-12.55, -10.61, 29.01], [-6.17, -6.58, 28.2], [-11.74, -8.75, 27.5], [-9.58, -9.52, 26.4], [-6.04, 0.01, 25.12]], "largest_force_eV_per_A": 0.015}, "notes_on_the_results": {"warnings": ["In the slab of TmOI, the elements' potentials have shifted from the bulk's by amounts that differ by 0.31 eV, and their mean places its edges.", "InS's bare levels, and so the dipole, are those of its partly filled plane, and may be far from a real surface's. So may the line-up, where the crystals hardly bond."]}, "run_times": ["structure search with the learned potential PET-MAD and D3 (228 atoms): 362 s on 16 vCPUs (AMD EPYC).", "r²SCAN+rVV10 potentials and edges of a bulk crystal in our DFT code, 2 runs (6 to 8 atoms): 6 to 10 s each on 16 vCPUs (AMD EPYC, Intel Xeon).", "HSE06 band edges of a bulk crystal in our DFT code (6 atoms): 29 s on 16 vCPUs (AMD EPYC).", "HSE06 band edges of a bulk crystal in our DFT code (8 atoms): 8 s on 16 vCPUs (AMD EPYC).", "r²SCAN+rVV10 relaxation of a slab in our DFT code, 3 runs (108 to 228 atoms): 109 to 959 s each on 16 vCPUs (Intel Xeon).", "r²SCAN+rVV10 single point of a slab in our DFT code, 3 runs (108 to 228 atoms): 44 to 374 s each on 16 vCPUs (Intel Xeon)."]}